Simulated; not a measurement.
{"series": "Wet etching by OH⁻ with N(CH₃)₄⁺, with 3 further water molecules: SiH₂(OH) bound to a dopant", "what_changes": "the group that leaves", "about": "These values are gathered from the members' own records, and the series may have further members that aren't given here. A pair of members is compared in the methods that have both. The methods disagree on it if two put it in opposite orders, each by more than any stated margin, and it's otherwise too close to tell if one is within that margin. Signs are counted likewise. A percentage is null where the mean size is within the margin. Agreement between methods doesn't show that they're right.", "quantities": [{"quantity": "the free-energy barrier at 25 °C, in kJ/mol, as the largest rise from the separate reactants, their complex or an intermediate", "methods_and_checks": ["Each cluster is a free molecule, whose name gives the bond that breaks after a dash, or as atoms 1 and 2 of its SMILES, and one step's rate isn't a film's etch rate. The functionals' values are def2-TZVPD single points by PySCF 2.15.1, in SMD water unless another continuum is named, on B3LYP-D4's structures, which a learned potential proposed, and with B3LYP-D4's vibrations. Any CCSD(T) is Psi4 1.11's DLPNO, with MP2's correction to the basis limit and ωB97M-V's solvation. The separate reactants are the cluster alone, and the etchant with its waters, each at 1 mol/L but for water, which is pure. Every method's barrier is along the path whose top is the lowest found by ωB97M-V, though it may start from a minimum beside that path, and every method's highest free energy is on that same path, which needn't be the lowest by the other methods. These calculations missed their check against measurements. ωB97M-V's barriers are 13 kJ/mol (17%) off on average for molecules in water, and order 49 of 53 clearly different pairs rightly, but its differences are about as far off as the measured ones are large. Against films' etch rates it's 27 kJ/mol (30%) off for Si, Ge and their compounds, and 44 (54%) too low for metals' oxides. It orders only 24 of 35 clear pairs of films rightly, and wrongly makes nitride faster than silica in dilute HF, and Ge slower than Si in H₂O₂.", "Water's own path also runs in such a bath, so a barrier above water's doesn't mean that this etchant slows the step.", "The etchant's parts start together, and the cost of bringing them together from a dilute bath is left out."], "members": [{"member": "SiH₂(OH)–SiH₃", "note": "Associative. Its zero leaves out the coming together of C₄H₁₂N⁺ and OH⁻ from a dilute bath, whose free energy is +6 kJ/mol by ωB97M-V at 1 mol/L, from three waters round each.", "ωB97M-V": 53.2, "PBE0-D3(BJ)": 58.7, "r²SCAN-D4": 56.6, "LC-ωPBE-D3(BJ)": 56.4, "ωB97M-V in C-PCM": 49.9}, {"member": "SiH₂(OH)–BH₃⁻", "note": "Direct. Its zero leaves out the coming together of C₄H₁₂N⁺ and OH⁻ from a dilute bath, whose free energy is +6 kJ/mol by ωB97M-V at 1 mol/L, from three waters round each.", "ωB97M-V": 142.0, "PBE0-D3(BJ)": 134.0, "r²SCAN-D4": 121.8, "LC-ωPBE-D3(BJ)": 140.5, "ωB97M-V in C-PCM": 147.2}, {"member": "SiH₂(OH)–PH₂", "note": "Associative. Its zero leaves out the coming together of C₄H₁₂N⁺ and OH⁻ from a dilute bath, whose free energy is +6 kJ/mol by ωB97M-V at 1 mol/L, from three waters round each.", "ωB97M-V": 53.3, "PBE0-D3(BJ)": 57.6, "r²SCAN-D4": 55.3, "LC-ωPBE-D3(BJ)": 55.4, "ωB97M-V in C-PCM": 51.4}, {"member": "SiH₂(OH)–AsH₂", "note": "Associative. Its zero leaves out the coming together of C₄H₁₂N⁺ and OH⁻ from a dilute bath, whose free energy is +6 kJ/mol by ωB97M-V at 1 mol/L, from three waters round each.", "ωB97M-V": 59.8, "PBE0-D3(BJ)": 60.3, "r²SCAN-D4": 55.7, "LC-ωPBE-D3(BJ)": 60.4, "ωB97M-V in C-PCM": 53.1}, {"member": "SiH₂(OH)–SbH₂", "note": "Direct. Its zero leaves out the coming together of C₄H₁₂N⁺ and OH⁻ from a dilute bath, whose free energy is +6 kJ/mol by ωB97M-V at 1 mol/L, from three waters round each.", "ωB97M-V": 56.7, "PBE0-D3(BJ)": 56.9, "r²SCAN-D4": 53.1, "LC-ωPBE-D3(BJ)": 56.9, "ωB97M-V in C-PCM": 45.9}], "agreement": {"margin": 4.0, "all methods": {"on_each_member's_sign": {"agree": 5, "disagree": 0}, "on_each_pair's_order": {"agree": 4, "disagree": 0, "too_close_to_tell": 6}}, "PBE0-D3(BJ) against ωB97M-V": {"on_each_member's_sign": {"agree": 5, "disagree": 0}, "on_each_pair's_order": {"agree": 4, "disagree": 0, "too_close_to_tell": 6}, "mean_difference": 0.5, "mean_absolute_difference_as_percent_of_the_mean_size": 5.1, "mean_absolute_difference_in_changes_between_members_as_percent_of_their_mean_size": 16.9}, "r²SCAN-D4 against ωB97M-V": {"on_each_member's_sign": {"agree": 5, "disagree": 0}, "on_each_pair's_order": {"agree": 4, "disagree": 0, "too_close_to_tell": 6}, "mean_difference": -4.5, "mean_absolute_difference_as_percent_of_the_mean_size": 9.1, "mean_absolute_difference_in_changes_between_members_as_percent_of_their_mean_size": 29.0}, "LC-ωPBE-D3(BJ) against ωB97M-V": {"on_each_member's_sign": {"agree": 5, "disagree": 0}, "on_each_pair's_order": {"agree": 5, "disagree": 0, "too_close_to_tell": 5}, "mean_difference": 0.92, "mean_absolute_difference_as_percent_of_the_mean_size": 2.1, "mean_absolute_difference_in_changes_between_members_as_percent_of_their_mean_size": 6.1}, "ωB97M-V in C-PCM against ωB97M-V": {"on_each_member's_sign": {"agree": 5, "disagree": 0}, "on_each_pair's_order": {"agree": 4, "disagree": 0, "too_close_to_tell": 6}, "mean_difference": -3.5, "mean_absolute_difference_as_percent_of_the_mean_size": 7.6, "mean_absolute_difference_in_changes_between_members_as_percent_of_their_mean_size": 20.0}}}, {"quantity": "the path's highest free energy above the separate reactants at 25 °C, in kJ/mol", "methods_and_checks": ["Each cluster is a free molecule, whose name gives the bond that breaks after a dash, or as atoms 1 and 2 of its SMILES, and one step's rate isn't a film's etch rate. The functionals' values are def2-TZVPD single points by PySCF 2.15.1, in SMD water unless another continuum is named, on B3LYP-D4's structures, which a learned potential proposed, and with B3LYP-D4's vibrations. Any CCSD(T) is Psi4 1.11's DLPNO, with MP2's correction to the basis limit and ωB97M-V's solvation. The separate reactants are the cluster alone, and the etchant with its waters, each at 1 mol/L but for water, which is pure. Every method's barrier is along the path whose top is the lowest found by ωB97M-V, though it may start from a minimum beside that path, and every method's highest free energy is on that same path, which needn't be the lowest by the other methods. These calculations missed their check against measurements. ωB97M-V's barriers are 13 kJ/mol (17%) off on average for molecules in water, and order 49 of 53 clearly different pairs rightly, but its differences are about as far off as the measured ones are large. Against films' etch rates it's 27 kJ/mol (30%) off for Si, Ge and their compounds, and 44 (54%) too low for metals' oxides. It orders only 24 of 35 clear pairs of films rightly, and wrongly makes nitride faster than silica in dilute HF, and Ge slower than Si in H₂O₂.", "Water's own path also runs in such a bath, so a barrier above water's doesn't mean that this etchant slows the step.", "The etchant's parts start together, and the cost of bringing them together from a dilute bath is left out."], "members": [{"member": "SiH₂(OH)–SiH₃", "ωB97M-V": 30.7, "PBE0-D3(BJ)": 33.6, "r²SCAN-D4": 30.6, "LC-ωPBE-D3(BJ)": 35.7, "ωB97M-V in C-PCM": 24.6}, {"member": "SiH₂(OH)–BH₃⁻", "ωB97M-V": 142.0, "PBE0-D3(BJ)": 134.0, "r²SCAN-D4": 121.8, "LC-ωPBE-D3(BJ)": 140.5, "ωB97M-V in C-PCM": 147.2}, {"member": "SiH₂(OH)–PH₂", "ωB97M-V": 33.5, "PBE0-D3(BJ)": 37.2, "r²SCAN-D4": 32.8, "LC-ωPBE-D3(BJ)": 38.7, "ωB97M-V in C-PCM": 24.2}, {"member": "SiH₂(OH)–AsH₂", "ωB97M-V": 37.8, "PBE0-D3(BJ)": 36.5, "r²SCAN-D4": 32.0, "LC-ωPBE-D3(BJ)": 38.6, "ωB97M-V in C-PCM": 25.2}, {"member": "SiH₂(OH)–SbH₂", "ωB97M-V": 39.2, "PBE0-D3(BJ)": 38.1, "r²SCAN-D4": 33.1, "LC-ωPBE-D3(BJ)": 40.4, "ωB97M-V in C-PCM": 20.2}], "agreement": {"margin": 4.0, "all methods": {"on_each_member's_sign": {"agree": 5, "disagree": 0}, "on_each_pair's_order": {"agree": 4, "disagree": 1, "too_close_to_tell": 5}}, "PBE0-D3(BJ) against ωB97M-V": {"on_each_member's_sign": {"agree": 5, "disagree": 0}, "on_each_pair's_order": {"agree": 5, "disagree": 0, "too_close_to_tell": 5}, "mean_difference": -0.76, "mean_absolute_difference_as_percent_of_the_mean_size": 6.0, "mean_absolute_difference_in_changes_between_members_as_percent_of_their_mean_size": 12.1}, "r²SCAN-D4 against ωB97M-V": {"on_each_member's_sign": {"agree": 5, "disagree": 0}, "on_each_pair's_order": {"agree": 4, "disagree": 0, "too_close_to_tell": 6}, "mean_difference": -6.58, "mean_absolute_difference_as_percent_of_the_mean_size": 11.6, "mean_absolute_difference_in_changes_between_members_as_percent_of_their_mean_size": 20.0}, "LC-ωPBE-D3(BJ) against ωB97M-V": {"on_each_member's_sign": {"agree": 5, "disagree": 0}, "on_each_pair's_order": {"agree": 5, "disagree": 0, "too_close_to_tell": 5}, "mean_difference": 2.14, "mean_absolute_difference_as_percent_of_the_mean_size": 4.8, "mean_absolute_difference_in_changes_between_members_as_percent_of_their_mean_size": 7.7}, "ωB97M-V in C-PCM against ωB97M-V": {"on_each_member's_sign": {"agree": 5, "disagree": 0}, "on_each_pair's_order": {"agree": 4, "disagree": 1, "too_close_to_tell": 5}, "mean_difference": -8.36, "mean_absolute_difference_as_percent_of_the_mean_size": 18.4, "mean_absolute_difference_in_changes_between_members_as_percent_of_their_mean_size": 24.0}}}]}